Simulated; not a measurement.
{"reaction": "Si(OCH3)3(CH2CH2CH3) + cyclo[NHSiH2NHSiH2] → Si(OCH3)2(CH2CH2CH3)(NHSiH2NHSiH2OCH3)", "site": "cyclo[NHSiH2NHSiH2] stands for a silazane ring of two Si. The surface is silicon nitride.", "what": "Exchange, which opens the ring. It breaks Si–O and Si–N, and makes Si–N and Si–O.", "about": "In area-selective deposition, unwanted growth often starts at a few sites or flaws of the surface that should stay bare. This is one first reaction at such a site, of a precursor, a fragment of one, an inhibitor, a co-reactant or a by-product. The second reactant is a small molecule that stands for one site of a surface, and its other groups only cap the bonds that would go on into the solid. It's free in the gas, so it lacks the solid's stiffness, crowding and neighbouring sites, and a cap that bends round and binds can set a value or a trend. Each molecule is taken as a monomer, though some dimerise, as many of Al's do. The entropies and rates are those of two free molecules, so they don't give a chance of sticking to a surface. The reaction was listed by rule, so the same pair may react faster in another way, and its molecules may never have been made. A complex may be held by a cap, and needn't be the lowest. Formulas show which atoms were joined at the start, and no multiple bonds.", "method": {"program": "PySCF 2.15.1, in Gaussian basis sets with density fitting. Elements beyond Kr have scalar-relativistic core potentials, and lighter ones no relativity.", "search": "The learned potential OrbMol-v2 searched each molecule's shapes, conformers and spins. It sought the path from random guesses with the bonds half made, and by drawing the free molecules together, and followed each saddle down on both sides. Isomers of one complex are taken to interconvert freely.", "structures": "The lowest few forms of each molecule and the lowest path's saddles were relaxed in ωB97X-D3(BJ), in def2-TZVP with def2-SVP on C and H. So were that path's intermediates, and the reactants' complex and the deepest one where the potential binds them by over 34 kJ/mol, in one whole spin. That functional also gave the harmonic vibrations (by finite differences), the dipoles, the Mayer bond orders and the Hirshfeld charges, whose free atoms are spherical, spin-restricted Hartree–Fock ones.", "energies": "Single points on those structures in def2-TZVPD, with no counterpoise correction. ωB97M-V is the main method, and each molecule has the spin that is lowest in it. Open shells are unrestricted, and so is a singlet saddle, pair's complex or molecule with a partly filled d shell, where ωB97X-D3(BJ) finds that lower. Those states were tested for stability only in that functional, from which the others start. The d⁰ molecules of Cr, Ru and Os were tested too, unless a doubt says otherwise, but are taken as open shells only where all four functionals prefer that by 8 kJ/mol or more, since exact exchange favours it. Other singlet molecules are restricted and untested. r²SCAN has no exact exchange, and usually puts barriers too low. Spin–orbit coupling is left out, but for the levels of free O, OH and halogen atoms, which are from separate first-order PBE0 runs in our DFT code.", "thermal_terms": "Ideal gases at 1 bar, of rigid rotors with unscaled harmonic vibrations, each in one conformer. The entropy of modes under about 100 cm⁻¹ is damped by Grimme's formula. All the methods share these terms.", "rates": "Transition-state theory from the free reactants over each saddle, with Eckart's tunnelling. That is in series with their meeting, as hard spheres 5 Å across, and with the products' parting, by detailed balance with such a meeting (or for a single product, with its falling apart at kT/h). They're forward rates, in the limit of high pressure, with any complex in a steady state. An error of 10 kJ/mol changes one eightfold at 300 °C. The shared entropies' error can be tenfold too, and isn't in the spread."}, "known_errors": ["Against measurements on small molecules, ωB97M-V missed three of our five marks. Its reaction enthalpies are off by 7 kJ/mol on average (8%) in 27 cases with no transition metal, which passed, and by 20 (24%) in 14 with one, which missed. Its 16 rates of abstraction are off threefold on average, which passed. Its 12 other rates are off twentyfold, and their changes between like cases by 106%, which missed. The worst are its only two of transition metals: Ti(NMe2)4 with NH3 is ten million times too slow, for no known reason, and Fe(CO)4 with H2, which changes spin, 20,000 times too fast. Its 20 activation energies are off by 7 kJ/mol (42%), which missed. In that order CCSD(T), which lacks that Ti case, is off by 6%, 16%, elevenfold, eightfold and 21%. Four more cases have no calculated rate. Nearly all the rates are of silanes and germanes, and none is of Mo, W, Ru, Rh or Ir, nor of an exchange between centres, a silylation, an addition to an oxo or a transfer of O.", "In 47 random cases with a rate, most of them small, a separate search from other random starts gave one over ten times higher in 1 (2%), by 300,000 times, and over ten times lower in 2.", "DFT refines only the potential's lowest saddle for a stage, unless that fails. ", "No site's model was checked against a measurement on a surface. So a small difference between two sites may be chance."], "molecules": {"Si(OCH3)3(CH2CH2CH3)": {"spin": "singlet", "reacting_bonds": ["Si–O 1.64 Å, order 1.21"], "charges_e": ["Si +0.51"], "dipole_D": 1.36, "symmetry_number": 1}, "cyclo[NHSiH2NHSiH2]": {"spin": "singlet", "reacting_bonds": ["Si–N 1.73 Å, order 1.05"], "charges_e": ["Si +0.42"], "dipole_D": 0.0, "symmetry_number": 4}, "Si(OCH3)2(CH2CH2CH3)(NHSiH2NHSiH2OCH3)": {"spin": "singlet", "reacting_bonds": ["Si–N 1.71 Å, order 1.13", "Si–O 1.65 Å, order 1.14"], "charges_e": ["Si +0.50", "Si +0.41"], "dipole_D": 1.29, "symmetry_number": 1}}, "the_parted_bond_in_the_product": "Si–O 5.81 Å, order 0.00", "reaction_enthalpy_at_298_K_kJ_mol": {"ωB97M-V": -116.2, "PW6B95-D3(BJ)": -108.5, "PBE0-D3(BJ)": -115.4, "r²SCAN-D4": -115.9, "range": "7.7 kJ/mol, 7% of their mean size", "signs": "agree"}, "of_which_zero_point_kJ_mol": 6.3, "reaction_entropy_at_298_K_J_mol_K": -168.6, "ωB97M-V_reaction_free_energy_at_1_bar_kJ_mol": {"100 °C": -52.1, "200 °C": -33.6, "300 °C": -15.1, "400 °C": 3.4}, "paths": [{"whole_spin": "singlet", "tries": 272, "path": "The lowest found. A lower one may exist.", "stages": [{"saddle_between": "the reactants' complex and an intermediate with both the old and the new bonds, by descents on the potential, whose saddle is like this one", "imaginary_mode_cm-1": "108i", "enthalpy_over_the_free_reactants_at_298_K_kJ_mol": {"ωB97M-V": 18.2, "PW6B95-D3(BJ)": 15.2, "PBE0-D3(BJ)": 17.4, "r²SCAN-D4": 20.3, "range": "5.1 kJ/mol, 29% of their mean size", "signs": "agree"}, "of_which_zero_point_kJ_mol": 10.4, "entropy_at_298_K_J_mol_K": -212.9, "parting": ["Si–O 1.71 Å, order 0.88", "Si–N 1.81 Å, order 0.89"], "forming": ["Si–N 2.27 Å, order 0.41", "Si–O 2.07 Å, order 0.37"], "charge_on_the_first_reactants_atoms_e": 0.07, "structure_Å": "C 0.00 0.00 0.00; H 0.85 -0.61 0.35; H -0.68 0.14 0.86; H 0.39 0.99 -0.29; C -0.72 -0.69 -1.16; H -1.54 -0.05 -1.52; H -0.01 -0.78 -2.00; C -1.26 -2.08 -0.78; H -0.44 -2.73 -0.46; H -1.93 -1.97 0.09; Si -2.21 -2.90 -2.16; O -2.28 -4.56 -2.10; C -3.46 -5.33 -2.20; H -3.76 -5.71 -1.21; H -4.30 -4.75 -2.62; H -3.27 -6.19 -2.86; O -3.80 -2.44 -1.87; C -4.42 -2.66 -0.62; H -5.48 -2.94 -0.78; H -3.94 -3.46 -0.03; H -4.41 -1.74 -0.01; O -2.21 -2.24 -3.74; C -3.24 -1.43 -4.31; H -4.18 -2.01 -4.38; H -2.91 -1.14 -5.31; H -3.42 -0.54 -3.70; N 1.50 -2.00 -4.18; H 2.12 -1.25 -4.43; Si 1.54 -3.14 -2.91; H 1.95 -2.61 -1.58; H 2.28 -4.41 -3.14; N -0.19 -3.35 -3.11; H -0.51 -4.28 -3.36; Si -0.27 -2.10 -4.43; H -0.62 -0.65 -4.45; H -0.62 -2.72 -5.73"}, {"saddle_between": "an intermediate with both the old and the new bonds and the product, by descents in DFT", "imaginary_mode_cm-1": "52i", "enthalpy_over_the_free_reactants_at_298_K_kJ_mol": {"ωB97M-V": 10.4, "PW6B95-D3(BJ)": 6.3, "PBE0-D3(BJ)": 8.8, "r²SCAN-D4": 11.5, "range": "5.2 kJ/mol, 56% of their mean size", "signs": "agree"}, "of_which_zero_point_kJ_mol": 15.3, "entropy_at_298_K_J_mol_K": -238.1, "parting": ["Si–O 1.92 Å, order 0.56", "Si–N 2.09 Å, order 0.53"], "forming": ["Si–N 1.87 Å, order 0.84", "Si–O 1.75 Å, order 0.77"], "charge_on_the_first_reactants_atoms_e": 0.03, "structure_Å": "C 0.00 0.00 0.00; H -0.59 -0.01 0.93; H -0.68 -0.19 -0.84; H 0.41 1.01 -0.12; C 1.11 -1.05 0.04; H 1.69 -0.99 -0.90; H 1.82 -0.79 0.85; C 0.59 -2.48 0.26; H 1.43 -3.13 0.58; H -0.12 -2.49 1.10; Si -0.15 -3.29 -1.26; O 0.24 -5.15 -0.99; C -0.40 -5.99 -0.02; H -0.54 -5.41 0.90; H -1.38 -6.32 -0.39; H 0.25 -6.86 0.17; O -1.71 -3.79 -0.80; C -2.59 -2.95 -0.09; H -3.58 -2.93 -0.58; H -2.73 -3.32 0.94; H -2.23 -1.91 -0.02; O -0.63 -2.21 -2.47; C -1.92 -1.83 -2.86; H -2.63 -2.67 -2.82; H -1.88 -1.45 -3.89; H -2.32 -1.01 -2.22; N 3.13 -5.22 -1.72; H 3.82 -5.84 -1.34; Si 3.06 -3.53 -1.90; H 3.81 -2.95 -3.05; H 3.44 -2.77 -0.68; N 1.36 -3.60 -2.30; H 1.17 -3.23 -3.23; Si 1.49 -5.67 -2.09; H 1.02 -5.84 -3.49; H 1.49 -7.10 -1.61"}], "lowest_complexes_found": [{"what": "the reactants' complex", "enthalpy_over_the_free_reactants_at_298_K_kJ_mol": {"ωB97M-V": -30.4, "PW6B95-D3(BJ)": -29.0, "PBE0-D3(BJ)": -29.8, "r²SCAN-D4": -29.5, "range": "1.4 kJ/mol, 5% of their mean size", "signs": "agree"}, "entropy_at_298_K_J_mol_K": -155.6, "parting": ["Si–O 1.64 Å, order 1.13", "Si–N 1.73 Å, order 1.04"], "forming": ["Si–N 3.42 Å, order 0.03", "Si–O 2.79 Å, order 0.05"], "charge_on_the_first_reactants_atoms_e": 0.1}, {"what": "an intermediate with both the old and the new bonds", "enthalpy_over_the_free_reactants_at_298_K_kJ_mol": {"ωB97M-V": 10.2, "PW6B95-D3(BJ)": 5.0, "PBE0-D3(BJ)": 6.6, "r²SCAN-D4": 10.3, "range": "5.3 kJ/mol, 66% of their mean size", "signs": "agree"}, "entropy_at_298_K_J_mol_K": -225.4, "parting": ["Si–O 1.83 Å, order 0.66", "Si–N 1.99 Å, order 0.64"], "forming": ["Si–N 1.93 Å, order 0.76", "Si–O 1.79 Å, order 0.70"], "charge_on_the_first_reactants_atoms_e": 0.04}]}], "rates": {"°C": [100, 200, 300, 400], "log10_rate_constant_cm3_per_molecule_and_s": {"ωB97M-V": [-20.5, -19.8, -19.3, -19.0], "PW6B95-D3(BJ)": [-19.9, -19.4, -19.0, -18.7], "PBE0-D3(BJ)": [-20.3, -19.7, -19.2, -18.9], "r²SCAN-D4": [-20.7, -20.0, -19.5, -19.1], "range": [0.8, 0.6, 0.5, 0.4]}, "ωB97M-V_log10_chance_per_collision": [-10.9, -10.3, -9.9, -9.6], "ωB97M-V_limited_at_300_°C_by": "a saddle", "ωB97M-V_tunnelling_factor_at_the_highest_saddle": [1.0, 1.0, 1.0, 1.0]}, "doubts": ["Some of these results are doubtful; see the notes after them."], "notes_on_the_results": {"doubts": ["cyclo[NHSiH2NHSiH2] has an imaginary mode, of 164i cm⁻¹, which is counted as real. A lower structure may lie near.", "DFT didn't confirm the potential's lowest saddle for a stage of the singlet path, so the one given is from its next, which was up to 39 kJ/mol higher."]}, "run_times": ["search over shapes, conformers and spins, with the learned potential OrbMol-v2, 2 runs (26 to 36 atoms): 118 to 266 s each on 16 vCPUs (AMD EPYC).", "ωB97X-D3(BJ) relaxations and vibrations, and single points in four functionals, in PySCF, 2 runs (10 to 26 atoms): 187 to 1,726 s each on 8 vCPUs (AMD EPYC).", "search over shapes, conformers and spins, with the learned potential OrbMol-v2 (10 atoms): 28 s on 4 vCPUs (AMD EPYC).", "ωB97X-D3(BJ) relaxations and vibrations, and single points in four functionals, in PySCF (36 atoms): 3,116 s on 32 vCPUs (AMD EPYC).", "search for a reaction's path, with the learned potential OrbMol-v2, 2 runs (36 atoms): 2,136 to 2,813 s each on 16 vCPUs (AMD EPYC, Intel Xeon).", "ωB97X-D3(BJ) saddle search and vibrations, and single points in four functionals, in PySCF, 2 runs (36 atoms): 3,598 to 41,210 s each on 32 vCPUs (AMD EPYC, Intel Xeon).", "ωB97X-D3(BJ) relaxation of a complex, its vibrations, and single points in four functionals, in PySCF, 2 runs (36 atoms): 4,641 to 5,337 s each on 32 vCPUs (AMD EPYC, Intel Xeon)."]}